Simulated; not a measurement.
{"formula": "MgSb2Se4", "space_group": "C2/m", "property": "Seebeck coefficient against doping and temperature", "of": {"carriers": "electrons"}, "method": {"name": "Boltzmann equation at a constant relaxation time, on HSE06's bands with spin–orbit coupling, as our own script fitted them to its levels and r²SCAN's", "program": "The DFT code and BoltzTraP2 26.3.1", "known_error": "In our tests on 16 doped crystals with gaps under 1 eV in r²SCAN, it missed 66 measured coefficients by 20 μV/K in the median, and nine in ten by under 70."}, "notes": ["BoltzTraP2 interpolated the bands from 389 k-points that symmetry leaves distinct, and misses further points near the edges by about 1 meV.", "Each mass is that of one parabolic band with as many electrons and the same conductivity or Seebeck coefficient.", "The values without an axis are for grains of all orientations side by side. In so low a symmetry the axes are the conductivity's principal ones, which are found anew at each doping and temperature.", "While one sign of carrier conducts, the coefficient depends on how the relaxation time changes with energy, and not on its length. The second set of values has scattering in proportion to the density of states, which in doped crystals missed measurements by more, nearly always falling short, and sometimes had the wrong sign.", "Doping only moves the Fermi level in the static crystal's bands, which is crude at 10²¹ per cm³. Phonon drag and polarons are left out, and whether the crystal can be so doped or so heated isn't calculated.", "The remaining notes are on the crystal's structure and ground state.", "Without spin–orbit coupling, a narrow gap in r²SCAN+rVV10 of a compound of Sb, Te, Hg or Tl can be too wide as well as too narrow."], "caution": "Some of these results are doubtful; see the notes after them.", "structure": {"cell": {"a": 13.222, "b": 3.961, "c": 7.781, "beta": 103.13}, "sites": [["Mg", "2a", 0, 0, 0], ["Sb", "4i", 0.2646, 0, 0.7604], ["Se", "4i", 0.1194, 0, 0.3365], ["Se", "4i", 0.3784, 0, 0.0831]], "relaxed_in": "r²SCAN+rVV10", "starting_structure": "a guess, made by putting other elements into another crystal's structure, and relaxing or resizing it with learned potentials"}, "values": {"net_doping_per_cm3": [1e+18, 1e+19, 1e+20, 1e+21], "seebeck_coefficient_microvolt_per_K": {"300 K": [-348, -166, -57, null], "600 K": [-451, -260, -118, null], "900 K": [-525, -332, -169, null]}, "seebeck_coefficient_with_scattering_by_density_of_states_microvolt_per_K": {"300 K": [-293, -118, -9, null], "600 K": [-382, -191, -38, null], "900 K": [-437, -243, -74, null]}, "seebeck_coefficient_by_axis_microvolt_per_K": {"best conducting": {"300 K": [-350, -168, -60, null], "600 K": [-456, -265, -125, null], "900 K": [-534, -340, -177, null]}, "second": {"300 K": [-347, -164, -52, null], "600 K": [-444, -253, -104, null], "900 K": [-509, -315, -148, null]}, "third": {"300 K": [-341, -158, -49, null], "600 K": [-439, -248, -112, null], "900 K": [-516, -325, -172, null]}}, "conductivity_over_relaxation_time_1e18_per_ohm_m_s": {"300 K": [0.1, 1.0, 8.5, null], "600 K": [0.095, 0.94, 8.2, null], "900 K": [0.086, 0.84, 7.6, null]}, "conductivity_over_relaxation_time_by_axis_1e18_per_ohm_m_s": {"best conducting": {"300 K": [0.18, 1.8, 16, null], "600 K": [0.17, 1.7, 15, null], "900 K": [0.16, 1.6, 15, null]}, "second": {"300 K": [0.097, 0.94, 7.6, null], "600 K": [0.087, 0.85, 7.0, null], "900 K": [0.074, 0.73, 6.1, null]}, "third": {"300 K": [0.033, 0.32, 2.2, null], "600 K": [0.028, 0.27, 2.1, null], "900 K": [0.024, 0.24, 2.0, null]}}, "undoped_seebeck_coefficient_microvolt_per_K": {"600 K": -426, "900 K": -300}, "undoped_seebeck_coefficient_with_scattering_by_density_of_states_microvolt_per_K": {"600 K": -863, "900 K": -580}, "undoped_seebeck_coefficient_by_axis_microvolt_per_K": {"best conducting": {"600 K": -924, "900 K": -612}, "second": {"600 K": -96, "900 K": -61}, "third": {"600 K": 193, "900 K": 135}}, "undoped_conductivity_over_relaxation_time_1e18_per_ohm_m_s": {"600 K": 3.5e-05, "900 K": 0.0032}, "undoped_conductivity_over_relaxation_time_by_axis_1e18_per_ohm_m_s": {"best conducting": {"600 K": 4.8e-05, "900 K": 0.0048}, "second": {"600 K": 3.9e-05, "900 K": 0.0033}, "third": {"600 K": 1.8e-05, "900 K": 0.0016}}, "undoped_carriers_of_each_sign_per_cm3": {"600 K": 260000000000000.0, "900 K": 2.6e+16}, "fermi_level_above_the_conduction_band_bottom_eV": {"300 K": [-0.04, 0.04, 0.21, null], "600 K": [-0.14, -0.01, 0.19, null], "900 K": [-0.26, -0.08, 0.15, null]}, "conductivity_mass_in_electron_masses": {"300 K": [0.27, 0.28, 0.33, null], "600 K": [0.3, 0.3, 0.35, null], "900 K": [0.33, 0.33, 0.37, null]}, "seebeck_mass_in_electron_masses": {"300 K": [0.32, 0.33, 0.41, null], "600 K": [0.36, 0.37, 0.48, null], "900 K": [0.43, 0.44, 0.52, null]}, "highest_power_factor_over_relaxation_time_1e10_W_per_m_K2_s": {"300 K": 4.8, "600 K": 14, "900 K": 26}, "doping_at_that_power_factor_per_cm3": {"300 K": 3e+20, "600 K": 3e+20, "900 K": 3e+20}, "seebeck_coefficient_at_that_power_factor_microvolt_per_K": {"300 K": -48, "600 K": -84, "900 K": -115}, "with_a_coefficient_of_at_least_100_microvolt_per_K": {"highest_power_factor_over_relaxation_time_1e10_W_per_m_K2_s": {"300 K": 2.9, "600 K": 13}, "doping_at_that_power_factor_per_cm3": {"300 K": 2e+19, "600 K": 2e+20}, "seebeck_coefficient_at_that_power_factor_microvolt_per_K": {"300 K": -128, "600 K": -101}}, "gap_of_these_bands_eV": 1.21}, "ground_state": {"method": "r²SCAN+rVV10", "program": "dft", "energy_above_hull_meV_per_atom": 9, "magnetic_order": "none"}, "notes_on_the_results": {"notes": ["The bands are r²SCAN's, corrected by a fit to HSE06's own levels at 39 k-points. Near the edges the fit misses a point that is left out of it by about 2 meV, on average.", "The bands have a gap of 1.21 eV, against a gap of 0.92 eV in r²SCAN with spin–orbit coupling.", "Within 0.3 eV of their bottom, the conduction bands have minima at the zone-boundary point k = (1, 0, 0) (one valley) and at a point near k = (0.33, 0, −0.38) (2 valleys, 0.26 eV higher). Here k is in the reciprocal axes of the conventional cell. Valleys with a barrier of under 15 meV between them count as one.", "The undoped values hang on the gap, and the coefficient above all on the assumption that electrons and holes have the same relaxation time. At 600 and 900 K they hold only for a perfect crystal, since a real one's defects can outnumber so few carriers. At 600 K the coefficient can be tens of μV/K off, since the sums count no state over 18 kT from the Fermi level. At 300 K the gap is too wide for the sums to give them.", "A null Seebeck coefficient at one doping is where the Fermi level would lie over 0.5 eV beyond the gap, which wasn't calculated.", "The highest power factor is sought among the dopings of 10¹⁷ to 10²¹ per cm³ that give the coefficient the carriers' own sign, and leave the Fermi level within 0.5 eV of the gap. At 300 and 600 K its coefficient is under 100 μV/K in size, so the carriers' own conduction of heat would leave a poor thermoelectric."]}, "run_times": {"this_property": ["r²SCAN single point, 2 runs (7 atoms): 6 s (60 k-points) and 12 s (200 k-points) on 4 vCPUs (AMD EPYC).", "r²SCAN single point with band energies, 3 runs (7 atoms, 60 k-points): from 6 s (bands at 15 k-points) to 15 s (bands at 103 k-points) on 4 vCPUs (AMD EPYC), summing to 29 s.", "r²SCAN+SOC single point with band energies, 8 runs (7 atoms, 60 k-points): from 6 s (bands at 7 k-points) to 20 s (bands at 78 k-points) on 16 vCPUs (AMD EPYC), summing to 1.9 min.", "Gaussian-process model of a hybrid's correction to the bands, 3 runs: 1 s each on 4 vCPUs (AMD EPYC), summing to 3 s.", "HSE06+SOC single point with band energies, 2 runs (7 atoms, 25 k-points, light settings): 70 s (bands at 12 k-points) and 79 s (bands at 18 k-points) on 16 vCPUs (AMD EPYC).", "BoltzTraP2, band interpolation and Boltzmann transport (7 atoms, 4 bands, 389 irreducible k-points): 4 s on 4 vCPUs (AMD EPYC).", "BoltzTraP2, band interpolation and search for valleys (7 atoms, 4 bands, 389 irreducible k-points): 3 s on 4 vCPUs (AMD EPYC).", "Together these used 73 vCPU-minutes."]}}